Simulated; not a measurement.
{"material": "P2/c ZnWO₄(110) on R-3c InBO₃(10-14)", "family": "junctions of semiconductors and insulators", "design": {"substrate": "InBO3", "film": "ZnWO4", "fit": 1}, "method": "One abrupt interface between two stoichiometric slabs in vacuum, at 0 K, with the film strained to the substrate. Indices are on the axes of each space group's standard setting. Each crystal was relaxed beforehand in r²SCAN+rVV10 in VASP. The learned potential PET-MAD ranked its faces and endings, and with D3 chose the arrangement, and but for magnetic metals and some other magnets set the film's thinning and inner displacements and each slab's far face, which DFT holds as they are. r²SCAN+rVV10 in our DFT code (PAW, 480 eV, dipole correction) relaxed up to 6 Å on each side of the interface, and the same atoms of each slab alone, for up to three pairs of endings. The values are those of the pair with the highest work of separation less the cost of its two cuts, which is the potential's less what the bare slabs gain in DFT. Band edges are those of the unstrained bulk crystals in HSE06, plus any spin–orbit shift from r²SCAN in VASP, lined up by the atoms' potentials in each slab's middle, and followed to the interface along any field there.", "check_against_measurements": {"summary": "The valence offsets were compared with published measurements on 103 pairs, whatever face was measured, and the conduction offsets on 40, many of them derived from measured gaps. They were 0.91 and 0.93 eV off (root mean square). Half of the valence offsets were within 0.38 eV, but 19 missed by over 1 eV, and the worst by 3.9 eV. Sorted afterwards, those with a face that is said to be made neutral by a partly filled plane, or with a warning of a field, did no better than predicting no change, and those with a gap of over 6 eV were about 1.2 eV off. The work and the dipole are unchecked. About a fifth of the library was added after this comparison: most of its magnets, ordered alloys and semimetals, every crystal of over 24 atoms, and those with Pr, Nd or a noble gas.", "properties": {"valence offset": {"bar": "missed, with a mean error in a change of 0.92 eV, against a bar of 0.35 and 1.76 for predicting no change", "least_change_taken_as_resolved": "0.95 eV"}, "conduction offset": {"bar": "missed, with a mean error in a change of 0.70 eV, against a bar of 0.35 and 1.42 for predicting no change", "least_change_taken_as_resolved": "0.95 eV"}}}, "known_limit": "Our DFT code often warns that a k-mesh, which is shifted off Γ, lacks the crystal's symmetry. For 107 bulk crystals with that warning, the HSE06 gaps were within 0.1 eV of VASP's. Its effect on the slabs is untested.", "warnings": ["Nothing tests how far the two crystals would react in time, or whether this interface could be grown. Other faces, endings or oxygen contents can give very different values."], "caution": "Some of these results are doubtful; see the notes after them.", "substrate": {"formula": "InBO3", "space_group": "R-3c", "lattice_lengths_A": [4.84, 4.84, 15.442], "face": "(10-14)", "cells_in_the_ending": 1, "outer_planes_before_relaxing": "O₂, In₂B₂O₂ at 0.8 Å, O₂ at 1.6 Å, O₂ at 2.8 Å", "on_the_relaxed_bare_face": "each element's outermost atom lies at a depth of 0.0 Å for O, 0.7 Å for B and 0.9 Å for In", "hse06_gap_eV": 4.76, "r2scan_rvv10_gap_without_spin_orbit_coupling_eV": 3.6, "spin_orbit_coupling_included": true, "bare_ionisation_energy_eV": 8.5, "bare_electron_affinity_eV": 3.74}, "film": {"formula": "ZnWO4", "space_group": "P2/c", "lattice_lengths_A": [4.661, 5.689, 4.908], "face": "(110)", "cells_in_the_ending": 1, "outer_planes_before_relaxing": "ZnWO₂, O₂ at 0.8 Å, O₂ at 2.0 Å, ZnWO₂ at 2.7 Å", "on_the_relaxed_bare_face": "each element's outermost atom lies at a depth of 0.0 Å for O, 1.1 Å for W and 1.3 Å for Zn", "note": "The lattice lengths are the unstrained crystal's, and the bare levels the strained film's.", "hse06_gap_eV": 4.35, "r2scan_rvv10_gap_without_spin_orbit_coupling_eV": 3.26, "spin_orbit_coupling_included": true, "bare_ionisation_energy_eV": 9.51, "bare_electron_affinity_eV": 5.16}, "fit": "1 cell of ZnWO₄(110) on 1 of InBO₃(10-14), with [001] along [1-210], in 36.8 Å² and 130 atoms; the film is strained by +3.3% and −1.4% in the plane and −1.1% along its normal", "values": {"valence_offset_eV": 0.71, "conduction_offset_eV": 0.29, "work_of_separation_J_per_m2": 1.45, "shortest_distance_across_A": 2.07, "interface_dipole_eV": 1.71, "alignment": "staggered (type II), with the lower conduction edge in InBO₃ and the higher valence edge in ZnWO₄"}, "standard_errors": {}, "definitions": {"valence_offset_eV": "The film's valence edge less the substrate's.", "conduction_offset_eV": "The film's conduction edge less the substrate's.", "work_of_separation_J_per_m2": "The energy to part the interface into two relaxed slabs, with the film still strained.", "shortest_distance_across_A": "The shortest distance between an atom of the substrate and one of the film.", "interface_dipole_eV": "How far joining raises the film's levels against the substrate's, from where a common vacuum level puts them."}, "search": ["the learned potential PET-MAD, with D3's dispersion, relaxed 32 placings of 2 pairs of endings, and has a work of separation of 1.32 J/m² for this one", "InBO₃ ends, before relaxing and in one cell of its face, in O₂, In₂B₂O₂ at 0.8 Å, O₂ at 1.6 Å, O₂ at 2.8 Å", "ZnWO₄ ends, before relaxing and in one cell of its face, in ZnWO₂, O₂ at 0.8 Å, O₂ at 2.0 Å, ZnWO₂ at 2.7 Å"], "other_endings": ["in the same DFT with ZnWO₄ ending in O, O at 1.1 Å, ZnWO₂ at 1.8 Å, ZnWO₂ at 2.8 Å (the cut goes through a plane of O₂, and leaves it partly filled, with O), which ranks 0.62 J/m² behind: valence offset −0.15 eV, conduction offset −0.56 eV, dipole +0.85 eV and work of separation 0.87 J/m², with a bare ionisation energy of 9.50 eV for ZnWO₄ and Zn–O nearest across (its joined cell's furthest atom, of O, moved 0.68 Å)"], "bonding": "shortest distance across 2.07 Å (Zn–O, the film's atom first); contacts within 1.17 times their covalent radii and 0.7 Å of both atoms' shortest: Zn–O 2.7 per nm² at 2.07 Å, O–In 5.4 per nm² at 2.11–2.13 Å, W–O 5.4 per nm² at 2.40–2.48 Å", "structure": {"cell_A": [[4.84, 0.0, 0.0], [0.0, 7.598, 0.0], [0.0, 0.0, 51.2]], "symbols": "O O In In B B O O O O O O In In B B O O O O O O In In B B O O O O O O In In B B O O O O O O In In B B O O O O O O In In B B O O O O O O In In B B O O O O O O Zn W O O O O W Zn O O O O Zn W O O O O W Zn O O O O Zn W O O O O W Zn O O O O Zn W O O O O W Zn O O O O Zn W O O O O W Zn O O", "substrate_atoms": 70, "positions_from_the_learned_potential_A": [[1.65, 5.25, 6.69], [3.19, 1.44, 6.69], [4.78, 0.48, 7.58], [0.05, 4.28, 7.57], [2.48, 2.33, 7.41], [2.36, 6.13, 7.41], [1.08, 2.35, 7.38], [3.75, 6.15, 7.38], [3.12, 3.27, 8.25], [1.71, 7.07, 8.25], [4.14, 0.77, 9.59], [0.69, 4.57, 9.59], [2.44, 3.56, 10.32], [2.4, 7.36, 10.32], [4.84, 5.47, 10.36], [0.0, 1.67, 10.36], [3.46, 5.47, 10.32], [1.37, 1.68, 10.32], [0.68, 6.36, 11.15], [4.16, 2.56, 11.15], [1.73, 3.89, 12.37], [3.11, 0.09, 12.37], [0.0, 6.66, 13.18], [0.0, 2.86, 13.18], [2.42, 0.96, 13.18], [2.42, 4.76, 13.18], [1.04, 0.96, 13.18], [3.8, 4.76, 13.18], [3.11, 1.84, 13.98], [1.73, 5.64, 13.98], [4.15, 6.97, 15.21], [0.69, 3.17, 15.21], [2.42, 2.15, 16.02], [2.42, 5.95, 16.02], [0.0, 4.05, 16.02], [0.0, 0.25, 16.02], [3.46, 4.05, 16.02], [1.38, 0.25, 16.02], [0.69, 4.93, 16.82], [4.15, 1.13, 16.82], [1.73, 2.45, 18.05], [3.11, 6.25, 18.05], [0.0, 5.23, 18.85], [0.0, 1.43, 18.85], [2.42, 7.13, 18.85], [2.42, 3.33, 18.85], [1.04, 7.13, 18.85], [3.8, 3.33, 18.85], [3.11, 0.41, 19.66], [1.73, 4.21, 19.66], [4.16, 5.54, 20.89], [0.68, 1.74, 20.89], [2.41, 0.73, 21.68], [2.43, 4.53, 21.68], [4.84, 2.62, 21.69], [0.0, 6.42, 21.69], [3.47, 2.62, 21.72], [1.37, 6.41, 21.74], [0.7, 3.5, 22.48], [4.14, 7.31, 22.47], [1.78, 0.98, 23.74], [3.07, 4.8, 23.74], [0.0, 3.85, 24.46], [4.81, 0.12, 24.44], [2.54, 5.67, 24.68], [2.33, 1.88, 24.65], [1.15, 5.71, 24.8], [3.71, 1.97, 24.68], [3.37, 6.45, 25.43], [1.51, 2.64, 25.43], [3.21, 6.45, 44.16], [2.61, 3.59, 44.51], [3.12, 0.43, 43.24], [2.57, 4.91, 43.43], [0.88, 5.29, 43.03], [4.42, 1.76, 42.9], [3.38, 4.47, 41.84], [1.8, 0.65, 41.8], [0.28, 1.72, 41.27], [0.19, 5.43, 41.21], [1.03, 3.3, 41.04], [4.15, 7.29, 41.11], [3.58, 1.95, 40.22], [1.89, 6.0, 40.18], [2.72, 3.79, 40.0], [2.66, 7.58, 39.98], [1.12, 1.0, 39.48], [4.36, 4.82, 39.31], [3.41, 7.52, 38.35], [1.8, 3.73, 38.2], [0.26, 4.76, 37.67], [0.22, 0.91, 37.69], [1.02, 6.36, 37.48], [4.19, 2.75, 37.47], [3.56, 5.03, 36.63], [1.89, 1.42, 36.62], [2.69, 6.87, 36.42], [2.65, 3.02, 36.44], [1.12, 4.05, 35.9], [4.34, 0.26, 35.75], [3.39, 2.97, 34.79], [1.77, 6.78, 34.63], [0.23, 0.22, 34.1], [0.19, 3.97, 34.12], [0.99, 1.81, 33.91], [4.16, 5.8, 33.9], [3.54, 0.48, 33.07], [1.87, 4.47, 33.05], [2.67, 2.32, 32.85], [2.63, 6.07, 32.87], [1.09, 7.1, 32.33], [4.31, 3.31, 32.18], [3.36, 6.03, 31.23], [1.73, 2.23, 31.08], [0.21, 3.24, 30.54], [0.17, 7.04, 30.52], [0.92, 4.86, 30.36], [4.14, 1.26, 30.33], [3.5, 3.52, 29.52], [1.82, 7.54, 29.47], [2.62, 5.34, 29.36], [2.61, 1.53, 29.26], [1.07, 2.57, 28.75], [4.21, 6.28, 28.58], [3.34, 1.51, 27.67], [1.74, 5.44, 27.6], [0.18, 5.95, 27.03], [0.24, 2.21, 26.98], [0.54, 0.12, 26.49], [4.42, 4.25, 26.52]], "relaxed_positions_A": [[1.65, 5.25, 6.69], [3.19, 1.44, 6.69], [4.78, 0.48, 7.58], [0.05, 4.28, 7.57], [2.48, 2.33, 7.41], [2.36, 6.13, 7.41], [1.08, 2.35, 7.38], [3.75, 6.15, 7.38], [3.12, 3.27, 8.25], [1.71, 7.07, 8.25], [4.14, 0.77, 9.59], [0.69, 4.57, 9.59], [2.44, 3.56, 10.32], [2.4, 7.36, 10.32], [4.84, 5.47, 10.36], [0.0, 1.67, 10.36], [3.46, 5.47, 10.32], [1.37, 1.68, 10.32], [0.68, 6.36, 11.15], [4.16, 2.56, 11.15], [1.73, 3.89, 12.37], [3.11, 0.09, 12.37], [0.0, 6.66, 13.18], [0.0, 2.86, 13.18], [2.42, 0.96, 13.18], [2.42, 4.76, 13.18], [1.04, 0.96, 13.18], [3.8, 4.76, 13.18], [3.11, 1.84, 13.98], [1.73, 5.64, 13.98], [4.15, 6.97, 15.21], [0.69, 3.17, 15.21], [2.42, 2.15, 16.02], [2.42, 5.95, 16.02], [0.0, 4.05, 16.02], [0.0, 0.25, 16.02], [3.46, 4.05, 16.02], [1.38, 0.25, 16.02], [0.69, 4.93, 16.82], [4.15, 1.13, 16.82], [1.73, 2.45, 18.05], [3.11, 6.25, 18.05], [0.0, 5.23, 18.85], [0.0, 1.43, 18.85], [2.42, 7.13, 18.85], [2.42, 3.33, 18.85], [1.04, 7.13, 18.85], [3.8, 3.33, 18.85], [3.11, 0.41, 19.66], [1.73, 4.21, 19.66], [4.15, 5.53, 20.88], [0.69, 1.74, 20.88], [2.41, 0.73, 21.69], [2.42, 4.52, 21.7], [4.84, 2.62, 21.68], [-0.0, 6.41, 21.68], [3.46, 2.62, 21.69], [1.37, 6.41, 21.71], [0.69, 3.5, 22.48], [4.14, 7.3, 22.46], [1.76, 0.98, 23.72], [3.08, 4.8, 23.73], [-0.0, 3.83, 24.48], [4.8, 0.11, 24.45], [2.53, 5.67, 24.66], [2.33, 1.87, 24.63], [1.14, 5.71, 24.77], [3.71, 1.96, 24.64], [3.36, 6.45, 25.4], [1.51, 2.63, 25.42], [3.21, 6.46, 44.18], [2.61, 3.6, 44.52], [3.12, 0.45, 43.25], [2.57, 4.93, 43.44], [0.89, 5.31, 43.04], [4.42, 1.77, 42.92], [3.38, 4.49, 41.86], [1.8, 0.67, 41.82], [0.28, 1.74, 41.28], [0.19, 5.45, 41.23], [1.03, 3.32, 41.06], [4.15, 7.31, 41.13], [3.58, 1.97, 40.23], [1.89, 6.01, 40.19], [2.72, 3.81, 40.02], [2.66, 7.6, 40.0], [1.13, 1.01, 39.49], [4.36, 4.83, 39.32], [3.41, 7.54, 38.37], [1.8, 3.74, 38.21], [0.26, 4.78, 37.68], [0.22, 0.93, 37.7], [1.02, 6.37, 37.49], [4.19, 2.77, 37.48], [3.57, 5.05, 36.65], [1.89, 1.44, 36.64], [2.69, 6.88, 36.43], [2.65, 3.03, 36.45], [1.12, 4.07, 35.92], [4.34, 0.28, 35.77], [3.39, 2.99, 34.8], [1.77, 6.8, 34.65], [0.23, 0.23, 34.11], [0.2, 3.98, 34.13], [1.0, 1.83, 33.93], [4.16, 5.82, 33.92], [3.54, 0.5, 33.08], [1.87, 4.49, 33.07], [2.67, 2.34, 32.87], [2.63, 6.08, 32.89], [1.09, 7.12, 32.35], [4.32, 3.33, 32.2], [3.37, 6.04, 31.24], [1.74, 2.24, 31.08], [0.21, 3.24, 30.56], [0.18, 7.05, 30.56], [0.93, 4.87, 30.37], [4.15, 1.27, 30.34], [3.52, 3.52, 29.51], [1.82, 7.55, 29.47], [2.63, 5.34, 29.4], [2.63, 1.54, 29.26], [1.1, 2.59, 28.75], [4.22, 6.28, 28.59], [3.36, 1.51, 27.66], [1.75, 5.43, 27.62], [0.19, 5.95, 27.04], [0.27, 2.19, 27.02], [0.55, 0.11, 26.48], [4.43, 4.26, 26.52]], "largest_force_eV_per_A": 0.069}, "notes_on_the_results": {"warnings": ["Alone, the slab of ZnWO₄ has rearranged, moving an atom of O by 1.2 Å. Its bare levels are that slab's, and the work is measured against it."]}, "run_times": ["structure search with the learned potential PET-MAD and D3 (130 atoms): 359 s on 16 vCPUs (Intel Xeon).", "r²SCAN+rVV10 potentials and edges of a bulk crystal in our DFT code, 2 runs (10 to 12 atoms): 7 to 11 s each on 16 vCPUs (Intel Xeon).", "HSE06 band edges of a bulk crystal in our DFT code, 2 runs (10 to 12 atoms): 9 s each on 16 vCPUs (AMD EPYC, Intel Xeon).", "r²SCAN+rVV10 relaxation of a slab in our DFT code, 5 runs (60 to 130 atoms): 33 to 333 s each on 16 vCPUs (AMD EPYC, Intel Xeon).", "r²SCAN+rVV10 single point of a slab in our DFT code, 5 runs (60 to 130 atoms): 55 to 216 s each on 16 vCPUs (Intel Xeon)."]}